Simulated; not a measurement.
{"formula": "Fr2RbNbF6", "space_group": "Fm-3m", "property": "magnetic ground state among collinear orders", "method": {"name": "r²SCAN", "program": "dft", "known_error": "On insulators without a U in our tests, it told rightly whether a magnet has a net moment or is an antiferromagnet in 124 of 135, missed measured ordered moments by 0.4 μB on average, and gave an order to 9 of 22 that really have none."}, "notes": ["The moments are spins alone, and a site's is that within a sphere whose radius is about 0.4 of its atom's shortest bond. That holds only a third to three quarters of a 4d or 5d ion's spin.", "The values with spin–orbit coupling rest on a further run, with no atom moved and the spins started along c. All the others leave it out.", "Nearly all the compounds of Fr from which the hull is built are copies of like elements' compounds, so a missing competing phase is likelier than usual."], "caution": "Some of these results are doubtful; see the notes after them.", "structure": {"cell": {"a": 9.533}, "sites": [["Fr", "8c", 0.25, 0.25, 0.25], ["Rb", "4a", 0, 0, 0], ["Nb", "4b", 0.5, 0.5, 0.5], ["F", "24e", 0.2809, 0, 0]], "relaxed_in": "r²SCAN", "starting_structure": "a guess, made by putting other elements into another crystal's structure, with its cell estimated from like compounds, by learned potentials and a fit to DFT's volumes"}, "values": {"magnetic_order": "antiferromagnetic", "kind_of_order_is_decided_in_this_method": false, "net_moment_μB_per_formula_unit": 0.0, "site_moments_μB": {"Nb": [1.0, -1.0], "F": [0.03, -0.03]}, "with_spin_orbit": {"sizes_of_spin_moments_μB": {"Nb": 0.99}}, "without_it_on_the_same_k_points": {"sizes_of_spin_moments_μB": {"Nb": 1.0}}, "list_of_orders_from_another_structure_or_filling": [{"order": "the ground state's order (spins opposed in none of the Nb–Nb pairs at 6.70 Å and all at 6.76 Å)", "energy_meV_per_magnetic_atom": -0.5}, {"order": "spins opposed in all of the Nb–Nb pairs at 6.70 Å and half at 6.76 Å", "energy_meV_per_magnetic_atom": -0.3}, {"order": "parallel spins", "energy_meV_per_magnetic_atom": 0}]}, "ground_state": {"method": "r²SCAN", "program": "dft", "energy_above_hull_meV_per_atom": 16}, "notes_on_the_results": {"notes": ["By their coarse meshes of k-points, the list's energies can be several meV off.", "The runs in the list of orders had another structure, spin state or filling of the orbitals than the ground state, so their energies don't measure the coupling of its spins.", "The lowest orders that were compared lie within 1 meV per magnetic atom of each other, so in this method the crystal would order only below about 10 K, if at all, unless other pairs of spins couple more strongly.", "The magnetic order is undecided, since the lowest states are too close to rank with confidence. One of them has a net moment of 2.0 μB per formula unit, and the values are for another. Spins are opposed in 2/3 of the Nb–Nb pairs at 6.74 Å and in none at 9.53 Å. The spins form alternating (100) layers, 4.8 Å apart. With its spins parallel, the net moment is 2.00 μB per formula unit, which counts the spin outside the spheres too.", "This is the lowest state found from 11 collinear starts. The list's distances and energies, per Nb, are from rougher runs with fewer k-points, on one structure close to the final one. With the two compared states relaxed and with the full k-points, this state lies 0.5 meV per Nb below parallel spins. In the rougher runs, an opposed order at −0.3 meV per Nb has a gap in r²SCAN that is 0.06 eV wider than parallel spins'.", "Parallel spins gain 254 meV per Nb on leaving the crystal's symmetry, under which the electrons share a degenerate level's orbitals equally. That comes from filling some of those orbitals rather than others, together with the distortion, and mostly from the filling if the atoms hardly move. The comparison of the orders allows for it.", "A distortion to a lower symmetry strains the crystal by up to 1.3% and shifts atoms by up to 0.03 Å, which is averaged out in the structure that is given. Before that averaging, Nb has 6 F (4 at 2.06 and 2 at 2.15 Å).", "Without a U, the gap in r²SCAN of a compound with moments on an open d shell can be several times too narrow."]}}